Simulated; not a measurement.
{"series": "Local modes of Ge_Al–Si_Al(-2) across hosts", "what_changes": "the host", "about": "These values are gathered from the members' own records, and the series may have further members that aren't given here. A pair of members is compared in the methods that have both. The methods disagree on it if two put it in opposite orders, each by more than any stated margin, and it's otherwise too close to tell if one is within that margin. Signs are counted likewise. A percentage is null where the mean size is within the margin. Agreement between methods doesn't show that they're right.", "quantities": [{"quantity": "the harmonic wavenumber of the highest local vibrational mode of the defect's light atoms and their neighbours, in cm⁻¹", "methods_and_checks": ["Plane-wave PAW DFT in VASP, by finite displacements, in cells of 64 to 224 sites. Each method relaxes the defect itself, on one fixed lattice. A mode counts as local only outside the host's phonon bands, so a defect with none may still vibrate faster than one whose mode lies in a gap between them. Another method's value is for the mode that is highest in r²SCAN, though it may not be that method's own highest. It's r²SCAN's value times their ratio, which may be from a smaller cell or fewer k-points. A small v is a vacancy. For modes of heavier atoms, r²SCAN passed a check against 45 measured lines in semiconductors, with none in an oxide. It found no mode for one. Its harmonic values of the rest were 2.0% off on average and 9% at worst, and its changes between defects in one host were 8% off, with the right sign in 269 of the 270 that were over 3%. HSE06 was about 2% off, and PBEsol and RPBE 3 to 4% too low."], "members": [{"member": "wurtzite AlN", "note": "In r²SCAN it lies 18% above the host's phonon bands. The light atom with the largest share is Si (21%), which is nearest to N at 1.65 Å and N at 1.79 Å.", "r²SCAN": 1058.0, "HSE06": 1064.0, "PBEsol": 1042.0, "RPBE": 1046.0}, {"member": "α-Al₂O₃", "note": "In r²SCAN it lies 12% above the host's phonon bands. The light atom with the largest share is Si (36%), which is nearest to O at 1.63 Å and O at 1.63 Å.", "r²SCAN": 986.0, "HSE06": 992.0, "PBEsol": 960.0, "RPBE": 969.0}], "agreement": {"margin": 10.0, "all methods": {"on_each_member's_sign": {"agree": 2, "disagree": 0}, "on_each_pair's_order": {"agree": 1, "disagree": 0}}, "HSE06 against r²SCAN": {"on_each_member's_sign": {"agree": 2, "disagree": 0}, "on_each_pair's_order": {"agree": 1, "disagree": 0}, "mean_difference": 6.0, "mean_absolute_difference_as_percent_of_the_mean_size": 0.6, "mean_absolute_difference_in_changes_between_members_as_percent_of_their_mean_size": 0.0}, "PBEsol against r²SCAN": {"on_each_member's_sign": {"agree": 2, "disagree": 0}, "on_each_pair's_order": {"agree": 1, "disagree": 0}, "mean_difference": -21.0, "mean_absolute_difference_as_percent_of_the_mean_size": 2.1, "mean_absolute_difference_in_changes_between_members_as_percent_of_their_mean_size": 13.9}, "RPBE against r²SCAN": {"on_each_member's_sign": {"agree": 2, "disagree": 0}, "on_each_pair's_order": {"agree": 1, "disagree": 0}, "mean_difference": -14.5, "mean_absolute_difference_as_percent_of_the_mean_size": 1.4, "mean_absolute_difference_in_changes_between_members_as_percent_of_their_mean_size": 6.9}}}]}